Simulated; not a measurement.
{"formula": "Ag3CuF8", "space_group": "R-3m", "property": "phonon spectrum", "method": {"name": "harmonic phonons by finite displacements in r²SCAN", "program": "The DFT code for the forces and phonopy 4.13 for the interpolation, with our own scripts for the force constants and sums", "known_error": "In our tests on crystals that r²SCAN makes magnetic metals, the highest optical frequency at Γ, without any longitudinal shift, was typically 4% from the measured one and at worst 19% (12 crystals), but it gave a stable ferromagnet (hcp Co) a large imaginary mode in two programs."}, "notes": ["The force constants are from frozen waves at 4 distinct wavevectors, on a superlattice that is at least 10 Å across.", "The electrons are smeared by 0.15 eV, which weakens any anomaly that comes from the Fermi surface.", "The sums over the modes are given whether or not the crystal survives to each temperature, and leave out anharmonicity, thermal expansion, the electrons' part and the spins' part.", "The k-points can move a metal's low modes far: in our tests a denser mesh raised one by half in one metal, and made a large imaginary one real in another.", "The spectrum is that of this magnetic state, and weak moments that the real metal lacks could hide an instability.", "An instability that the Fermi surface causes between the calculated wavevectors could be missed, as could a weak one to a uniform strain.", "The Debye temperature is that of a Debye spectrum with the same mean frequency, and can lie far from the usual one, which rests on the sound waves.", "The dispersion's lines are in the reciprocal axes of the conventional cell, and run from Γ up to the wave that doubles the primitive cell. A point with * is interpolated, which is least sure for the lowest branches, and can make a real mode imaginary.", "Wavevectors q are in the reciprocal axes of the conventional cell.", "The remaining notes are on the crystal's structure and ground state.", "Without a U, r²SCAN can turn an insulating oxide or halide with moments into a metal.", "r²SCAN can give a metal moments that are too large, or that the real one lacks, and can choose the wrong order."], "caution": "Some of these results are doubtful; see the notes after them.", "structure": {"cell": {"a": 7.429, "c": 9.521}, "sites": [["Ag", "9d", 0.5, 0, 0.5], ["Cu", "3b", 0, 0, 0.5], ["F", "6c", 0, 0, 0.1414], ["F", "18h", 0.123, 0.877, 0.6117]], "relaxed_in": "r²SCAN", "starting_structure": "a guess, made by putting other elements into another crystal's structure, and relaxing or resizing it with learned potentials"}, "values": {"has_imaginary_modes": false, "highest_frequency_cm-1": 478, "optical_frequencies_at_gamma_cm-1": [51, 72, 95, 95, 100, 100, 146, 146, 148, 148, 171, 206, 211, 211, 218, 218, 218, 224, 249, 265, 269, 269, 280, 315, 315, 337, 337, 381, 381, 432, 452, 478, 478], "frequencies_at_zone_boundary_cm-1": {"q = (1/2, 0, 1/2)": [45, 56, 73, 73, 81, 92, 105, 108, 119, 123, 137, 151, 174, 185, 185, 201, 205, 206, 214, 231, 250, 262, 266, 277, 277, 299, 317, 323, 343, 347, 378, 395, 427, 434, 454, 472], "q = (0, 0, 3/2)": [60, 65, 65, 76, 89, 89, 108, 108, 141, 141, 142, 147, 147, 156, 169, 194, 223, 223, 226, 226, 253, 253, 253, 266, 282, 285, 323, 323, 340, 340, 373, 373, 419, 467, 467, 473], "q = (0, 1/2, 1)": [60, 76, 76, 76, 86, 92, 97, 122, 123, 130, 131, 169, 173, 174, 177, 183, 195, 214, 214, 244, 255, 263, 266, 271, 286, 298, 313, 321, 349, 359, 367, 389, 429, 435, 454, 469]}, "dispersion_cm-1": {"(ζ, 0, 0)": {"ζ = 0": [0, 0, 0, 51, 72, 95, 95, 100, 100, 146, 146, 148, 148, 171, 206, 211, 211, 218, 218, 219, 224, 249, 265, 269, 269, 280, 315, 315, 337, 337, 381, 381, 432, 452, 478, 478], "ζ = 3/4*": [55, 63, 67, 85, 86, 94, 99, 117, 118, 128, 134, 166, 170, 176, 189, 189, 200, 203, 211, 250, 251, 256, 263, 271, 281, 293, 305, 310, 361, 363, 377, 379, 433, 438, 453, 470], "ζ = 3/2": [60, 76, 76, 76, 86, 92, 97, 122, 123, 130, 131, 169, 173, 174, 177, 183, 195, 214, 214, 244, 255, 263, 266, 271, 286, 298, 313, 321, 349, 359, 367, 389, 429, 435, 454, 469]}, "(ζ, ζ, 0)": {"ζ = 0": [0, 0, 0, 51, 72, 95, 95, 100, 100, 146, 146, 148, 148, 171, 206, 211, 211, 218, 218, 219, 224, 249, 265, 269, 269, 280, 315, 315, 337, 337, 381, 381, 432, 452, 478, 478], "ζ = 1/3*": [56, 63, 73, 76, 85, 86, 104, 108, 128, 134, 138, 156, 165, 166, 184, 195, 204, 210, 221, 237, 257, 264, 264, 268, 292, 309, 309, 328, 337, 354, 369, 375, 433, 440, 462, 468], "ζ = 1/2": [60, 76, 76, 76, 86, 92, 97, 122, 123, 130, 131, 169, 173, 174, 177, 183, 195, 214, 214, 244, 255, 263, 266, 271, 286, 298, 313, 321, 349, 359, 367, 389, 429, 435, 454, 469]}, "(0, 0, ζ)": {"ζ = 0": [0, 0, 0, 51, 72, 95, 95, 100, 100, 146, 146, 148, 148, 171, 206, 211, 211, 218, 218, 219, 224, 249, 265, 269, 269, 280, 315, 315, 337, 337, 381, 381, 432, 452, 478, 478], "ζ = 3/4*": [41, 41, 62, 94, 94, 106, 107, 107, 115, 119, 119, 151, 186, 187, 187, 200, 204, 204, 206, 233, 233, 248, 274, 274, 277, 291, 292, 292, 372, 372, 393, 393, 433, 435, 435, 468], "ζ = 3/2": [60, 65, 65, 76, 89, 89, 108, 108, 141, 141, 142, 147, 147, 156, 169, 194, 223, 223, 226, 226, 253, 253, 253, 266, 282, 285, 323, 323, 340, 340, 373, 373, 419, 467, 467, 473]}}, "density_of_states": {"bin_width_cm-1": 25, "percent_of_modes": [0, 1, 7, 10, 6, 6, 6, 7, 8, 6, 8, 5, 6, 3, 5, 3, 0, 5, 6, 0]}, "mean_frequency_cm-1": 230, "mean_frequency_by_element_cm-1": {"Ag": 129, "Cu": 272, "F": 263}, "debye_temperature_of_the_mean_frequency_K": 441, "widest_gap_cm-1": 24, "branch_groups": [{"branches": 32, "range_cm-1": [0, 395], "kinetic_energy_percent": {"F": 65, "Ag": 28}}, {"branches": 4, "range_cm-1": [419, 478], "kinetic_energy_percent": {"F": 78, "Cu": 21}}], "zero_point_energy_meV_per_atom": 42.8, "vibrational_free_energy_meV_per_atom": {"50 K": 42, "100 K": 39, "200 K": 25, "298 K": 0, "600 K": -116, "1000 K": -327}, "vibrational_entropy_J_per_K_mol_atoms": {"50 K": 2.7, "100 K": 8.6, "200 K": 19.7, "298 K": 28.0, "600 K": 44.3, "1000 K": 56.8}, "isochoric_heat_capacity_J_per_K_mol_atoms": {"50 K": 5.3, "100 K": 12.2, "200 K": 19.5, "298 K": 22.1, "600 K": 24.2, "1000 K": 24.7}, "isochoric_specific_heat_at_298_K_J_per_g_K": 0.492, "mean_on_site_force_constant_N_per_m": {"Ag": 149, "Cu": 345, "F": 91}, "rms_displacement_along_one_axis_at_298_K_Å": {"Ag": 0.099, "Cu": 0.081, "F": 0.119}, "rms_displacement_along_one_axis_at_0_K_Å": {"Ag": 0.041, "Cu": 0.038, "F": 0.066}, "rms_displacement_by_axis_at_298_K_Å": {"Ag": {"c": 0.086, "perpendicular to c": 0.105}, "Cu": {"c": 0.076, "perpendicular to c": 0.084}, "F": {"c": 0.111, "perpendicular to c": 0.122}}}, "ground_state": {"method": "r²SCAN", "program": "dft", "energy_above_hull_meV_per_atom": 0, "magnetic_order": "antiferromagnetic"}, "notes_on_the_results": {"notes": ["The zone's boundary is listed only where a wave doubles the cell. The softest mode there has 56% of its kinetic energy on Ag, 30% on F and 14% on Cu, and moves the atoms mostly perpendicular to c. Ag moves furthest.", "It's calculated as a metal, without LO–TO splitting, so if the real crystal has a gap, the top of each band of modes may be too low.", "The forces are those of its calculated antiferromagnetic order at 0 K."]}, "run_times": {"this_property": ["r²SCAN single point, 41 runs (spin-polarised): from 23 s (24 atoms, 6×6×6 k-mesh) to 2.4 min (48 atoms, 108 k-points) on 16 vCPUs, summing to 62 min.", "phonopy, phonon spectrum and thermal properties from given force constants (12 atoms): 2 s on 4 vCPUs (Intel Xeon).", "phonopy, phonon density of states from given force constants (12 atoms): 1 s on 4 vCPUs (Intel Xeon).", "phonopy, phonon dispersion from given force constants (12 atoms): 1 s on 4 vCPUs (Intel Xeon).", "Together these used 17 vCPU-hours."]}}